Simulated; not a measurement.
{"formula": "Sr3Ga5", "space_group": "Cmcm", "property": "Bader charges", "method": {"name": "r²SCAN, with Bader's analysis of the density", "program": "our DFT code", "known_error": "In our tests on over 100 crystals, our DFT code's and VASP's mean charges of an element differed by 0.01 e in the median, and by about 0.3 e at most, in perchlorates, where our DFT code's match a calculation with all the electrons."}, "notes": ["Sites are numbered by element in the order of the structure's list, and are given only where an element's atoms differ by 0.05 e or more.", "A Bader charge is not an oxidation state: in a salt it's usually smaller, and in an alloy it also counts how the atoms share the space.", "Our own script averages the atoms' charges, and gives any maximum of the density on a bond between two like atoms of a non-metal or metalloid to those atoms.", "Electrons between the atoms, as in an electride, count as an atom's unless the density has a maximum there."], "structure": {"cell": {"a": 4.62, "b": 11.211, "c": 15.568}, "sites": [["Sr", "4c", 0, 0.1249, 0.25], ["Sr", "8f", 0, 0.4101, 0.1078], ["Ga", "4c", 0, 0.8268, 0.25], ["Ga", "8f", 0, 0.121, 0.0323], ["Ga", "8f", 0, 0.2916, 0.5974]], "relaxed_in": "r²SCAN", "starting_structure": "a guess, made by putting other elements into another crystal's structure, and relaxing or resizing it with learned potentials"}, "values": {"mean_charges_e": {"Sr": 1.3, "Ga": -0.78}, "charges_of_unlike_sites_e": {"Ga1": -1.27, "Ga2": -0.63, "Ga3": -0.68}, "mean_basin_volumes_Å3": {"Sr": 20.7, "Ga": 27.9}}, "ground_state": {"method": "r²SCAN", "program": "our DFT code", "energy_above_hull_meV_per_atom": 33, "magnetic_order": "none"}, "run_times": {"this_property": ["Our DFT code, r²SCAN single point with Bader charges (16 atoms, 288 k-points): 19 s on 16 vCPUs (AMD EPYC)."]}}